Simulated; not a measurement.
{"formula": "BaBiO(AsO4)", "space_group": "P-1", "property": "phonon spectrum", "method": {"name": "harmonic phonons by finite displacements in r²SCAN", "program": "The DFT code for the forces and phonopy 4.13 for the interpolation, with our own scripts for the force constants and sums", "known_error": "In our tests of r²SCAN on insulators without moments, the highest optical frequency at Γ, without any longitudinal shift, was typically 1.3% from the measured one (91 crystals) and the entropy at 298 K 1.2% (62), with nine in ten within about 6 and 4%, but one soft polar mode was 30% too low."}, "notes": ["The force constants are from frozen waves at 8 distinct wavevectors, on a superlattice that is at least 12 Å across.", "The LO–TO splitting is from Born charges and ε∞ found by perturbation theory with r²SCAN.", "The optical frequencies at Γ are without the shift of the longitudinal modes.", "The sums over the modes are given whether or not the crystal survives to each temperature, and leave out anharmonicity and thermal expansion.", "An instability between the calculated wavevectors could be missed, as could a weak one to a uniform strain.", "The Debye temperature is that of a Debye spectrum with the same mean frequency, and can lie far from the usual one, which rests on the sound waves.", "The dispersion's lines are in the reciprocal axes of the conventional cell, and run from Γ up to the wave that doubles the primitive cell. A point with * is interpolated, which is least sure for the lowest branches, and can make a real mode imaginary. At ζ = 0 the longitudinal modes have their shift for that direction.", "Wavevectors q are in the reciprocal axes of the conventional cell.", "The vibrations are calculated without spin–orbit coupling, which can shift them with such heavy atoms.", "The remaining notes are on the crystal's structure and ground state.", "With spin–orbit coupling a gap in r²SCAN is usually too narrow, so it needn't be nearer the real one than the gap without."], "values": {"has_imaginary_modes": false, "highest_frequency_cm-1": 871, "optical_frequencies_at_gamma_cm-1": [58, 71, 72, 83, 89, 92, 101, 107, 110, 118, 122, 126, 144, 145, 162, 165, 172, 193, 194, 206, 219, 238, 264, 308, 312, 337, 343, 373, 379, 394, 397, 405, 414, 416, 452, 527, 543, 719, 719, 784, 799, 806, 808, 839, 848], "highest_longitudinal_frequency_at_gamma_cm-1": 871, "frequencies_at_zone_boundary_cm-1": {"q = (0, 0, 1/2)": [29, 46, 58, 62, 66, 71, 73, 95, 95, 99, 111, 116, 118, 129, 132, 141, 147, 167, 176, 181, 189, 193, 201, 213, 242, 264, 321, 322, 341, 341, 369, 378, 396, 398, 410, 420, 440, 447, 541, 576, 717, 722, 781, 803, 805, 831, 841, 867], "q = (1/2, 0, 0)": [31, 54, 57, 57, 63, 65, 76, 80, 82, 91, 95, 113, 121, 130, 142, 143, 146, 169, 176, 180, 190, 198, 198, 214, 240, 271, 314, 324, 351, 352, 376, 381, 393, 400, 406, 416, 448, 466, 538, 541, 718, 722, 787, 805, 808, 815, 856, 856], "q = (0, 1/2, 1/2)": [34, 55, 64, 65, 72, 73, 74, 88, 91, 108, 109, 118, 118, 135, 142, 148, 152, 168, 178, 180, 186, 206, 218, 236, 236, 283, 307, 314, 335, 342, 368, 379, 388, 404, 417, 423, 432, 453, 542, 542, 754, 759, 783, 799, 810, 819, 845, 853], "q = (0, 1/2, 0)": [40, 41, 61, 62, 63, 81, 83, 88, 92, 93, 96, 112, 116, 131, 146, 153, 156, 166, 173, 175, 186, 200, 225, 238, 243, 283, 307, 324, 340, 355, 356, 373, 393, 401, 415, 418, 446, 449, 530, 543, 756, 760, 773, 801, 816, 829, 841, 850], "q = (1/2, 1/2, 0)": [42, 49, 57, 61, 62, 68, 73, 93, 94, 96, 105, 108, 116, 139, 142, 147, 158, 166, 180, 181, 187, 210, 224, 238, 238, 279, 305, 311, 343, 351, 373, 387, 395, 408, 415, 419, 436, 450, 535, 536, 756, 764, 786, 793, 801, 816, 847, 853], "q = (1/2, 0, 1/2)": [43, 54, 59, 64, 68, 73, 77, 83, 89, 98, 103, 105, 122, 133, 138, 145, 148, 163, 170, 184, 190, 205, 207, 227, 238, 271, 309, 310, 329, 329, 363, 383, 396, 408, 409, 436, 437, 446, 535, 549, 719, 720, 789, 801, 807, 810, 846, 869], "q = (1/2, 1/2, 1/2)": [47, 54, 56, 62, 69, 79, 81, 92, 94, 96, 104, 114, 117, 139, 144, 153, 154, 169, 173, 180, 186, 205, 237, 238, 250, 273, 305, 319, 333, 351, 358, 372, 396, 405, 412, 413, 444, 460, 532, 547, 760, 763, 776, 795, 806, 816, 841, 862]}, "dispersion_cm-1": {"(ζ, 0, 0)": {"ζ = 0": [0, 0, 0, 58, 72, 73, 83, 89, 92, 101, 107, 110, 118, 124, 126, 145, 161, 165, 167, 172, 193, 206, 213, 219, 238, 264, 312, 325, 337, 343, 378, 394, 397, 405, 406, 414, 452, 473, 530, 543, 719, 719, 784, 805, 806, 825, 848, 860], "ζ = 1/4*": [16, 26, 47, 60, 64, 75, 75, 85, 87, 98, 105, 106, 116, 128, 133, 145, 156, 167, 168, 181, 190, 200, 204, 219, 238, 268, 312, 326, 340, 348, 379, 382, 392, 401, 410, 428, 438, 474, 533, 542, 718, 721, 786, 803, 809, 821, 851, 858], "ζ = 1/2": [31, 54, 57, 57, 63, 65, 76, 80, 82, 91, 95, 113, 121, 130, 142, 143, 146, 169, 176, 180, 190, 198, 198, 214, 240, 271, 314, 324, 351, 352, 376, 381, 393, 400, 406, 416, 448, 466, 538, 541, 718, 722, 787, 805, 808, 815, 856, 856]}, "(0, ζ, 0)": {"ζ = 0": [0, 0, 0, 58, 71, 72, 83, 89, 92, 101, 107, 110, 118, 126, 144, 145, 152, 165, 165, 172, 193, 205, 214, 219, 238, 291, 309, 312, 337, 356, 377, 383, 397, 405, 406, 414, 436, 452, 533, 543, 719, 763, 784, 805, 806, 835, 844, 848], "ζ = 1/4*": [19, 35, 48, 56, 70, 78, 81, 90, 91, 95, 103, 111, 117, 128, 145, 149, 154, 164, 172, 176, 189, 203, 225, 227, 233, 288, 309, 316, 339, 356, 368, 377, 395, 402, 412, 417, 438, 453, 531, 543, 733, 766, 778, 804, 810, 834, 842, 850], "ζ = 1/2": [40, 41, 61, 62, 63, 81, 83, 88, 92, 93, 96, 112, 116, 131, 146, 153, 156, 166, 173, 175, 186, 200, 225, 238, 243, 283, 307, 324, 340, 355, 356, 373, 393, 401, 415, 418, 446, 449, 530, 543, 756, 760, 773, 801, 816, 829, 841, 850]}, "(0, 0, ζ)": {"ζ = 0": [0, 0, 0, 58, 71, 72, 83, 92, 92, 101, 107, 110, 120, 123, 126, 145, 159, 165, 172, 185, 193, 196, 207, 219, 238, 265, 312, 328, 337, 345, 375, 394, 397, 405, 408, 414, 417, 452, 543, 579, 719, 719, 784, 801, 806, 826, 848, 863], "ζ = 1/4*": [18, 30, 40, 63, 67, 69, 78, 92, 95, 103, 109, 112, 119, 126, 128, 146, 157, 167, 173, 178, 187, 198, 202, 219, 239, 265, 314, 328, 337, 344, 374, 378, 396, 405, 407, 420, 429, 451, 542, 578, 718, 721, 782, 802, 805, 828, 845, 865], "ζ = 1/2": [29, 46, 58, 62, 66, 71, 73, 95, 95, 99, 111, 116, 118, 129, 132, 141, 147, 167, 176, 181, 189, 193, 201, 213, 242, 264, 321, 322, 341, 341, 369, 378, 396, 398, 410, 420, 440, 447, 541, 576, 717, 722, 781, 803, 805, 831, 841, 867]}}, "density_of_states": {"bin_width_cm-1": 50, "percent_of_modes": [4, 17, 13, 11, 8, 2, 8, 7, 8, 2, 4, 1, 0, 0, 3, 4, 8, 2]}, "mean_frequency_cm-1": 324, "mean_frequency_by_element_cm-1": {"Ba": 101, "Bi": 107, "As": 322, "O": 412}, "debye_temperature_of_the_mean_frequency_K": 621, "widest_gap_cm-1": 138, "branch_groups": [{"branches": 25, "range_cm-1": [0, 250], "kinetic_energy_percent": {"O": 39, "Ba": 24, "Bi": 23, "As": 14}}, {"branches": 1, "range_cm-1": [264, 293], "kinetic_energy_percent": {"O": 90}}, {"branches": 12, "range_cm-1": [303, 474], "kinetic_energy_percent": {"O": 88, "As": 11}}, {"branches": 2, "range_cm-1": [527, 579], "kinetic_energy_percent": {"O": 95}}, {"branches": 8, "range_cm-1": [717, 871], "kinetic_energy_percent": {"O": 85, "As": 15}}], "zero_point_energy_meV_per_atom": 60.2, "vibrational_free_energy_meV_per_atom": {"50 K": 60, "100 K": 56, "200 K": 42, "298 K": 20, "600 K": -86, "1000 K": -282}, "vibrational_entropy_J_per_K_mol_atoms": {"50 K": 3.3, "100 K": 8.9, "200 K": 18.3, "298 K": 25.6, "600 K": 40.7, "1000 K": 52.9}, "isochoric_heat_capacity_J_per_K_mol_atoms": {"50 K": 5.6, "100 K": 10.7, "200 K": 16.6, "298 K": 19.7, "600 K": 23.2, "1000 K": 24.3}, "isochoric_specific_heat_at_298_K_J_per_g_K": 0.314, "mean_on_site_force_constant_N_per_m": {"Ba": 101, "Bi": 225, "As": 771, "O": 214}, "rms_displacement_along_one_axis_at_298_K_Å": {"Ba": 0.108, "Bi": 0.098, "As": 0.097, "O": 0.123}, "rms_displacement_along_one_axis_at_0_K_Å": {"Ba": 0.039, "Bi": 0.033, "As": 0.038, "O": 0.064}, "rms_displacement_by_axis_at_298_K_Å": {"Ba": {"a": 0.099, "b": 0.102, "c": 0.113}, "Bi": {"a": 0.1, "b": 0.094, "c": 0.097}, "As": {"a": 0.101, "b": 0.089, "c": 0.098}, "O": {"a": 0.12, "b": 0.119, "c": 0.126}}}, "structure": {"cell": {"a": 6.257, "b": 7.193, "c": 7.257, "alpha": 106.93, "beta": 103.16, "gamma": 108.85}, "sites": [["Ba", "2i", 0.1871, 0.3371, 0.1311], ["Bi", "2i", 0.3872, 0.9521, 0.7444], ["As", "2i", 0.1777, 0.3537, 0.6523], ["O", "2i", 0.0229, 0.6374, 0.2312], ["O", "2i", 0.0423, 0.178, 0.4032], ["O", "2i", 0.2746, 0.9672, 0.9954], ["O", "2i", 0.3414, 0.5939, 0.6507], ["O", "2i", 0.3867, 0.294, 0.7913]], "relaxed_in": "r²SCAN", "starting_structure": "a guess, made by putting other elements into another crystal's structure, and relaxing or resizing it with learned potentials"}, "ground_state": {"method": "r²SCAN", "program": "dft", "energy_above_hull_meV_per_atom": 2, "magnetic_order": "none"}, "notes_on_the_results": {"notes": ["The zone's boundary is listed only where a wave doubles the cell. The softest mode there has 44% of its kinetic energy on Bi, 31% on Ba, 13% on O and 12% on As, and moves the atoms mostly along b.", "The remaining notes are on the crystal's structure and ground state.", "Without spin–orbit coupling, a wide gap in r²SCAN of an oxide of Bi is typically within about 10% of the measured edge of absorption."]}, "run_times": {"this_property": ["r²SCAN single point, 49 runs (16 atoms, 4×4×4 k-mesh): 24 to 31 s each on 4 vCPUs (AMD EPYC), summing to 23 min.", "r²SCAN single point, 168 runs (32 atoms, 32 k-points): 13 to 27 s each on 16 vCPUs (AMD EPYC), summing to 54 min.", "r²SCAN DFPT permittivity and Born charges with their ground state (16 atoms, 36 k-points, further k-points of its own for the field's response): 32 s on 16 vCPUs (AMD EPYC).", "phonopy, phonon spectrum and thermal properties from given force constants (16 atoms): 8 s on 4 vCPUs (AMD EPYC).", "phonopy, phonon density of states from given force constants (16 atoms): 4 s on 4 vCPUs (AMD EPYC).", "phonopy, phonon dispersion from given force constants (16 atoms): 2 s on 4 vCPUs (AMD EPYC).", "Together these used 16 vCPU-hours."]}}